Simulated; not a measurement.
{"subject": "Diffusion of F as an interstitial along the (112)[1-10] symmetric tilt boundary of WSi2 (C11b)", "series": ["Interstitials diffusing along the (112)[1-10] symmetric tilt boundary of WSi2 (C11b), in which the moving element changes", "Diffusion of F as an interstitial along grain boundaries of WSi2 (C11b), in which the boundary changes"], "method": "Plane-wave PAW r²SCAN, at a cutoff of 570 eV, with no spin–orbit coupling, zero-point energy, tunnelling or entropy. The periodic cell has 168 sites and one defect, 9.1 Å from its images. Its size is fixed, as are the atoms at its second boundary, 14.1 Å away. The perfect crystal's cell has 81 sites, and meshes that are about as dense. The perfect crystal's lowest form, and another that our calculation of its segregation found, were also relaxed in r²SCAN in a cell of 432 sites, where that method puts the other one lower. That changes its lowest energy by -0.14 eV in r²SCAN, +0.03 eV in PBEsol and +0.03 eV in RPBE, and the segregation energies count from there. The perfect crystal's barriers are still the smaller cell's. A learned potential proposed the defect's forms and the hops between them, some of several atoms at once, within about 4.5 Å of the boundary. An optimiser of ours then relaxed on r²SCAN's forces the forms that might be lowest, and the forms and saddles of the lowest routes, aiming at 0.03 eV/Å, on 5 k-points and with a Gaussian smearing of 0.25 eV. Those runs had no spin. Hops in which atoms pass from site to site in a ring round the cell, or that take an antisite about half its width from the rest of the defect, were left out. Each relaxed hop was traced from end to end, in steps that move no atom by more than about 1 Å, so a short one may have no points but its ends and its top. No frequencies were calculated. Each energy is a single point on 24 k-points, with a search for lower electronic states, extrapolated from a smearing of 0.15 eV. There the program solves a few k-points and interpolates to the rest, and the search's trials take a coarser mesh. The other methods are such single points on r²SCAN's deciding structures, on 24 k-points, scaled to their own volume of WSi2: PBEsol (510 eV, lengths × 0.9988) and RPBE (510 eV, lengths × 1.011). Lengths, charges and moments are r²SCAN's. A route is a chain of hops that carries F on without end, at least partly along the named direction, and its migration barrier is its highest point over that defect's lowest form. Each migration barrier counts from the lowest state in its own cell, so where the boundary binds the mover it can have a higher one than the crystal and still carry more.", "known_errors": "In random cases without a gap, a second search, twice as hard and on another potential, changed the easiest direction's value by 0.03 eV on average (2% of the mean value), and by over 0.1 eV in 4 of 32, and the other direction's by 0.02 eV on average (1% of the mean value), and by over 0.1 eV in 3 of 32. In tests, mostly of metals' grain boundaries, a new search in a cell of about twice the area changed the easiest direction's value by 0.15 eV on average (8% of the mean value), and by over 0.1 eV in 7 of 12, and the other direction's by 0.13 eV on average (6% of the mean value), and by over 0.1 eV in 3 of 11. One ordered boundary or interface at 0 K isn't a real one, which is more disordered and has many routes. In MoSi2 and WSi2 a defect's energy can converge slowly with the cell's size. So a weak binding's sign may differ at a lower coverage. ", "lab_check": "Too few measurements could be compared to pass or fail our migration barriers in conducting compounds. The mean error of r²SCAN was 1.56 eV for 3 loosely measured activation energies of guests in films of TiN (205% of their size, with all of ours too high). Such measurements disagree widely, and a film may have open gaps between its grains.", "clean_boundary": {"method": "r²SCAN", "crystal": "C11b", "disorientation_deg": 60.27, "energy_J_m2": 1.663, "excess_volume_A": 0.39, "work_of_separation_J_m2": 3.43, "roomiest_hole_radius_A": 2.3, "roomiest_hole_radius_in_the_bulk_A": 1.74, "repeat_in_coincidence_cells": 1, "found_by": "A search of 8,055 trials on interatomic potentials, ranked by the learned PET-MAD, varied the grains' slide, the boundary's number of atoms and its repeat, at the crystal's composition. r²SCAN relaxed the lowest candidates, and this is the lowest of those that ended soundly, or the simplest that ties with it. Another form lies within 3% of its energy."}, "in_the_perfect_crystal": [{"defect": "F as an interstitial", "searched": {"PET-MAD": {"starts": 26, "forms": 3, "paths": 109}, "r²SCAN": {"forms": 3, "paths": 5, "further_tops_looked_at": 3}}, "forms": [{"form": "A", "F": {"neighbours_A": {"Si": [1.67]}, "next_atom_beyond_those_A": 2.14, "Voronoi_volume_A3": 10.2, "Bader_charge_e": -0.98}, "over_the_lowest_form_eV": {"r²SCAN": 0.0}}, {"form": "B", "F": {"neighbours_A": {"Si": [1.58]}, "next_atom_beyond_those_A": 1.99, "Voronoi_volume_A3": 10.5, "Bader_charge_e": -0.99}, "over_the_lowest_form_eV": {"r²SCAN": 0.03}}], "main_hops": [{"hop": 1, "between_forms": ["A", "B"], "atoms_that_move_A": [["F", 2.21]], "F_at_the_top": {"neighbours_A": {"Si": [1.65, 1.92], "W": [2.12]}, "next_atom_beyond_those_A": 2.49, "Voronoi_volume_A3": 10.1, "Bader_charge_e": -1.04}, "top_over_its_two_ends_eV": {"r²SCAN": [0.32, 0.28]}, "top_over_the_lowest_form_eV": {"r²SCAN": 0.32}}], "lowest_route_in_any_direction": {"hops_in_a_repeat": 2, "repeat_A": 3.21, "highest_hop": 1, "migration_barrier_eV": {"r²SCAN": 0.32, "PBEsol": 0.3, "RPBE": 0.27}}}], "at_the_boundary": [{"defect": "F as an interstitial", "searched": {"PET-MAD": {"starts": 65, "forms": 16, "paths": 210}, "r²SCAN": {"forms": 8, "paths": 12, "further_tops_looked_at": 17}}, "forms": [{"form": "A", "F": {"height_A": 0.84, "neighbours_A": {"Si": [1.75]}, "next_atom_beyond_those_A": 2.12, "Voronoi_volume_A3": 14.1}, "atoms_between_sites": ["F", "Si"], "host_atoms_well_off_their_sites": 1, "over_the_lowest_form_eV": {"r²SCAN": 0.0}}, {"form": "B", "F": {"height_A": 0.0, "neighbours_A": {"W": [2.25, 2.25, 2.76, 2.78], "Si": [2.49, 2.49, 2.65, 2.65, 2.82, 2.82, 2.84, 2.84]}, "next_atom_beyond_those_A": 3.78, "Voronoi_volume_A3": 12.6, "Bader_charge_e": -0.82}, "over_the_lowest_form_eV": {"r²SCAN": 0.01}}, {"form": "C", "F": {"height_A": 0.56, "neighbours_A": {"Si": [1.78], "W": [2.16, 2.26]}, "next_atom_beyond_those_A": 2.81, "Voronoi_volume_A3": 14.6}, "atoms_between_sites": ["F", "Si"], "host_atoms_well_off_their_sites": 1, "over_the_lowest_form_eV": {"r²SCAN": 0.79}}, {"form": "D", "F": {"height_A": 0.53, "neighbours_A": {"W": [2.07, 2.21], "Si": [2.09]}, "next_atom_beyond_those_A": 2.79, "Voronoi_volume_A3": 14.7}, "atoms_between_sites": ["F", "Si"], "host_atoms_well_off_their_sites": 1, "over_the_lowest_form_eV": {"r²SCAN": 0.87}}, {"form": "E", "F": {"height_A": 0.63, "neighbours_A": {"W": [2.05, 2.1]}, "next_atom_beyond_those_A": 2.48, "Voronoi_volume_A3": 14.4, "Bader_charge_e": -0.79}, "atoms_between_sites": ["F", "Si"], "host_atoms_well_off_their_sites": 1, "over_the_lowest_form_eV": {"r²SCAN": 0.92}}, {"form": "F", "F": {"height_A": 1.96, "neighbours_A": {"Si": [1.72]}, "next_atom_beyond_those_A": 2.08, "Voronoi_volume_A3": 11.1}, "atoms_between_sites": ["F", "Si", "Si"], "host_atoms_well_off_their_sites": 2, "over_the_lowest_form_eV": {"r²SCAN": 1.27}}, {"form": "G", "F": {"height_A": 0.0, "neighbours_A": {"Si": [1.82, 1.82], "W": [2.08]}, "next_atom_beyond_those_A": 2.65, "Voronoi_volume_A3": 12.9, "Bader_charge_e": -1.0}, "over_the_lowest_form_eV": {"r²SCAN": 1.29}}], "main_hops": [{"hop": 1, "between_forms": ["E", "B"], "atoms_that_move_A": [["Si", 1.69], ["F", 1.2]], "F_at_the_top": {"height_A": 0.61, "neighbours_A": {"W": [2.05, 2.14], "Si": [2.34, 2.51]}, "next_atom_beyond_those_A": 2.69, "Voronoi_volume_A3": 13.6, "Bader_charge_e": -0.81}, "top_over_its_two_ends_eV": {"r²SCAN": [0.07, 0.98]}, "top_over_the_lowest_form_eV": {"r²SCAN": 0.99}}, {"hop": 2, "between_forms": ["B", "A"], "atoms_that_move_A": [["Si", 2.26], ["F", 1.62]], "F_at_the_top": {"height_A": 0.64, "neighbours_A": {"Si": [1.7]}, "next_atom_beyond_those_A": 2.07, "Voronoi_volume_A3": 12.7}, "top_over_its_two_ends_eV": {"r²SCAN": [1.26, 1.27]}, "top_over_the_lowest_form_eV": {"r²SCAN": 1.27}}, {"hop": 3, "between_forms": ["D", "B"], "atoms_that_move_A": [["Si", 1.87], ["F", 1.13]], "F_at_the_top": {"height_A": 0.18, "neighbours_A": {"W": [2.14, 2.39, 2.52], "Si": [2.48, 2.72, 2.74, 2.79, 2.82]}, "next_atom_beyond_those_A": 2.92, "Voronoi_volume_A3": 13.8}, "top_over_its_two_ends_eV": {"r²SCAN": [0.48, 1.35]}, "top_over_the_lowest_form_eV": {"r²SCAN": 1.36}}, {"hop": 4, "between_forms": ["B", "G"], "atoms_that_move_A": [["F", 2.15]], "F_at_the_top": {"height_A": 0.2, "neighbours_A": {"Si": [1.9, 2.19], "W": [2.08]}, "next_atom_beyond_those_A": 2.49, "Voronoi_volume_A3": 13.3, "Bader_charge_e": -0.9}, "top_over_its_two_ends_eV": {"r²SCAN": [1.44, 0.16]}, "top_over_the_lowest_form_eV": {"r²SCAN": 1.45}}, {"hop": 5, "between_forms": ["F", "A"], "atoms_that_move_A": [["Si", 1.44], ["F", 1.21], ["Si", 1.01]], "F_at_the_top": {"height_A": 1.61, "neighbours_A": {"Si": [2.03, 2.12, 2.38, 2.41], "W": [2.08]}, "next_atom_beyond_those_A": 2.75, "Voronoi_volume_A3": 11.5}, "top_over_its_two_ends_eV": {"r²SCAN": [0.19, 1.46]}, "top_over_the_lowest_form_eV": {"r²SCAN": 1.46}}, {"hop": 6, "between_forms": ["C", "F"], "atoms_that_move_A": [["F", 1.98], ["Si", 1.12]], "F_at_the_top": {"height_A": 1.68, "neighbours_A": {"Si": [1.88, 2.26], "W": [2.16]}, "next_atom_beyond_those_A": 2.67, "Voronoi_volume_A3": 11.9, "Bader_charge_e": -0.92}, "top_over_its_two_ends_eV": {"r²SCAN": [0.74, 0.26]}, "top_over_the_lowest_form_eV": {"r²SCAN": 1.53}}, {"hop": 7, "between_forms": ["E", "G"], "atoms_that_move_A": [["F", 3.45], ["Si", 1.69]], "F_at_the_top": {"height_A": 0.0, "neighbours_A": {"Si": [1.8, 1.8], "W": [2.08]}, "next_atom_beyond_those_A": 2.77, "Voronoi_volume_A3": 13.1, "Bader_charge_e": -1.02}, "top_over_its_two_ends_eV": {"r²SCAN": [0.63, 0.26]}, "top_over_the_lowest_form_eV": {"r²SCAN": 1.55}}], "lowest_route_along_[1-10]": {"hops_in_a_repeat": 3, "repeat_A": {"[1-10]": 4.54, "[11-1]": 0.0}, "highest_hop": 7, "migration_barrier_eV": {"r²SCAN": 1.55, "PBEsol": 1.63, "RPBE": 1.5}}, "lowest_route_along_[11-1]": {"hops_in_a_repeat": 5, "repeat_A": {"[1-10]": 0.0, "[11-1]": 4.52}, "highest_hop": 6, "migration_barrier_eV": {"r²SCAN": 1.53, "PBEsol": 1.33, "RPBE": 1.27}}}], "result": {"in the perfect crystal": {"migration_barrier_eV": {"r²SCAN": 0.32, "PBEsol": 0.3, "RPBE": 0.27}}, "along [1-10]": {"migration_barrier_eV": {"r²SCAN": 1.55, "PBEsol": 1.63, "RPBE": 1.5}}, "along [11-1]": {"migration_barrier_eV": {"r²SCAN": 1.53, "PBEsol": 1.33, "RPBE": 1.27}}, "segregation_energy_eV_negative_if_bound": {"r²SCAN": -3.25, "PBEsol": -3.4, "RPBE": -3.23}, "easiest_top_over_the_lowest_state_in_the_perfect_crystal_eV": {"r²SCAN": -1.72, "PBEsol": -2.07, "RPBE": -1.96}, "easiest_direction_less_the_perfect_crystal_eV": {"r²SCAN": 1.21, "PBEsol": 1.03, "RPBE": 0.99}, "agreement": "The methods agree on the sign. In r²SCAN, PBEsol and RPBE the migration barrier is higher along the boundary. They span 0.22 eV, or 18% of the largest.", "with_the_segregation_energy_counted": {"about": "That difference plus the segregation energy is the change in the activation energy of the flux that this defect carries, while it's dilute and in equilibrium with the perfect crystal. A strongly bound one soon fills its sites, and then gains less. Another defect may carry more.", "easiest_direction_less_the_perfect_crystal_eV": {"r²SCAN": -2.04, "PBEsol": -2.37, "RPBE": -2.23}, "agreement": "The methods agree on the sign. In r²SCAN, PBEsol and RPBE that flux has a lower activation energy along the boundary. They span 0.33 eV, or 14% of the largest."}, "log10_rates": {"about": "The common logarithm of (kT/h) exp(−E/kT), per second, with that migration barrier as E. The prefactor is assumed, and entropies and correlation are left out, so it may be off by a few powers of ten. It's for a defect that is already there.", "at_100_C": {"easiest direction": {"r²SCAN": -7.8, "PBEsol": -5.1, "RPBE": -4.3, "spread": 3.5}, "perfect crystal": {"r²SCAN": 8.6, "PBEsol": 8.8, "RPBE": 9.2, "spread": 0.6}}, "at_400_C": {"easiest direction": {"r²SCAN": 1.7, "PBEsol": 3.2, "RPBE": 3.6, "spread": 1.9}, "perfect crystal": {"r²SCAN": 10.8, "PBEsol": 10.9, "RPBE": 11.1, "spread": 0.3}}}}, "structures": {"of": "F as an interstitial, at the boundary, relaxed in r²SCAN", "cell_A": [[9.0838, 0.0, 0.0], [4.5419, 9.0292, 0.0], [0.0, 0.0, 28.2656]], "boundary_at_z_A": 14.13, "symbols": "W Si Si Si Si W Si Si Si Si W Si Si Si Si W Si Si Si Si W Si Si W Si Si W Si Si W Si Si W Si Si W Si Si W Si Si W Si Si W Si Si W Si Si W Si Si W Si Si W W Si Si W Si Si W Si Si W Si Si W Si Si W Si Si W Si Si W Si Si W Si Si W Si Si W Si Si W Si Si W W Si Si W Si Si W Si Si W Si Si W Si Si W Si Si W Si Si W Si Si W Si Si W Si Si W Si Si W Si Si W W Si Si W Si Si W Si Si W Si Si W Si Si W Si Si W Si Si W Si Si W Si Si W Si Si W Si Si W Si Si W F", "lowest_form_A": [[1.14, 0.5, 0.0], [3.41, 3.99, 1.12], [1.14, 2.72, 1.34], [1.14, 2.72, 26.92], [3.41, 3.99, 27.15], [5.68, 0.5, 0.0], [7.95, 3.99, 1.12], [5.68, 2.72, 1.34], [5.68, 2.72, 26.92], [7.95, 3.99, 27.15], [5.68, 5.01, 0.0], [7.95, 8.51, 1.12], [5.68, 7.23, 1.34], [5.68, 7.23, 26.92], [7.95, 8.51, 27.15], [10.22, 5.01, 0.0], [12.49, 8.51, 1.12], [10.22, 7.23, 1.34], [10.22, 7.23, 26.92], [12.49, 8.51, 27.15], [3.41, 1.68, 2.21], [1.14, 0.54, 2.76], [3.41, 3.94, 3.55], [1.14, 2.8, 4.09], [3.4, 1.68, 4.75], [1.14, 0.54, 5.42], [3.4, 3.94, 6.1], [1.13, 2.82, 6.71], [3.4, 1.68, 7.4], [1.13, 0.56, 8.02], [3.4, 3.96, 8.7], [1.13, 2.82, 9.36], [3.41, 1.7, 10.02], [1.13, 0.56, 10.56], [3.4, 3.97, 11.35], [1.13, 2.82, 11.9], [3.34, 1.76, 12.73], [1.13, 0.5, 13.01], [3.3, 3.98, 14.07], [1.13, 0.53, 15.25], [3.35, 1.78, 15.52], [1.13, 2.85, 16.35], [3.44, 4.01, 16.86], [1.13, 0.58, 17.7], [3.4, 1.73, 18.25], [1.14, 2.84, 18.9], [3.4, 3.98, 19.56], [1.14, 0.58, 20.25], [3.4, 1.7, 20.87], [1.14, 2.84, 21.55], [3.41, 3.96, 22.16], [1.14, 0.55, 22.85], [3.4, 1.69, 23.51], [1.14, 2.81, 24.17], [3.41, 3.95, 24.71], [1.14, 0.54, 25.51], [3.41, 1.68, 26.06], [7.95, 1.68, 2.21], [5.68, 0.54, 2.76], [7.95, 3.94, 3.55], [5.68, 2.8, 4.09], [7.95, 1.68, 4.75], [5.68, 0.54, 5.41], [7.95, 3.94, 6.1], [5.68, 2.82, 6.7], [7.95, 1.68, 7.4], [5.68, 0.56, 8.01], [7.95, 3.96, 8.7], [5.68, 2.81, 9.28], [7.94, 1.7, 10.02], [5.68, 0.57, 10.57], [7.95, 3.97, 11.35], [5.68, 2.79, 11.86], [8.01, 1.76, 12.73], [5.68, 0.5, 13.02], [8.05, 3.98, 14.07], [5.68, 0.51, 15.26], [8.0, 1.78, 15.52], [5.68, 2.75, 16.45], [7.91, 4.01, 16.86], [5.68, 0.58, 17.7], [7.95, 1.73, 18.25], [5.68, 2.82, 19.01], [7.95, 3.98, 19.56], [5.68, 0.57, 20.26], [7.95, 1.7, 20.87], [5.68, 2.84, 21.57], [7.95, 3.96, 22.16], [5.68, 0.55, 22.85], [7.95, 1.69, 23.51], [5.68, 2.81, 24.18], [7.95, 3.95, 24.71], [5.68, 0.54, 25.51], [7.95, 1.68, 26.06], [7.95, 6.19, 2.21], [5.68, 5.05, 2.76], [7.95, 8.45, 3.55], [5.68, 7.32, 4.1], [7.95, 6.2, 4.75], [5.68, 5.06, 5.42], [7.95, 8.46, 6.1], [5.68, 7.34, 6.71], [7.95, 6.2, 7.41], [5.68, 5.08, 8.03], [7.95, 8.48, 8.7], [5.68, 7.32, 9.37], [7.94, 6.22, 10.03], [5.68, 5.08, 10.64], [7.95, 8.47, 11.36], [5.68, 7.34, 11.93], [7.93, 6.29, 12.8], [5.68, 5.2, 13.34], [7.95, 8.54, 14.13], [5.67, 3.01, 14.18], [8.07, 6.32, 15.49], [5.68, 7.42, 16.35], [7.92, 8.51, 16.91], [5.68, 5.07, 17.68], [7.94, 6.23, 18.21], [5.68, 7.36, 18.88], [7.95, 8.5, 19.56], [5.68, 5.09, 20.24], [7.94, 6.21, 20.86], [5.68, 7.35, 21.55], [7.95, 8.47, 22.16], [5.68, 5.07, 22.85], [7.95, 6.21, 23.51], [5.68, 7.32, 24.17], [7.95, 8.46, 24.71], [5.68, 5.06, 25.51], [7.95, 6.19, 26.06], [12.49, 6.19, 2.21], [10.22, 5.05, 2.76], [12.49, 8.45, 3.55], [10.22, 7.32, 4.09], [12.49, 6.2, 4.75], [10.22, 5.06, 5.41], [12.49, 8.46, 6.1], [10.22, 7.33, 6.7], [12.49, 6.2, 7.41], [10.22, 5.08, 8.02], [12.49, 8.48, 8.7], [10.22, 7.34, 9.36], [12.49, 6.22, 10.03], [10.22, 5.08, 10.56], [12.48, 8.47, 11.36], [10.22, 7.35, 11.9], [12.5, 6.29, 12.8], [10.22, 5.04, 12.98], [12.49, 8.54, 14.13], [10.22, 5.04, 15.26], [12.36, 6.32, 15.49], [10.22, 7.36, 16.38], [12.51, 8.51, 16.91], [10.22, 5.09, 17.7], [12.5, 6.23, 18.21], [10.22, 7.35, 18.91], [12.49, 8.5, 19.56], [10.22, 5.1, 20.24], [12.49, 6.21, 20.86], [10.22, 7.34, 21.56], [12.49, 8.47, 22.16], [10.22, 5.07, 22.85], [12.49, 6.21, 23.51], [10.22, 7.33, 24.17], [12.49, 8.46, 24.71], [10.22, 5.06, 25.51], [12.49, 6.19, 26.06], [5.67, 5.81, 14.98]], "top_of_the_easiest_route_A": [[1.14, 0.5, 0.0], [3.41, 3.99, 1.12], [1.14, 2.72, 1.34], [1.14, 2.72, 26.92], [3.41, 3.99, 27.15], [5.68, 0.5, 0.0], [7.95, 3.99, 1.12], [5.68, 2.72, 1.34], [5.68, 2.72, 26.92], [7.95, 3.99, 27.15], [5.68, 5.01, 0.0], [7.95, 8.51, 1.12], [5.68, 7.23, 1.34], [5.68, 7.23, 26.92], [7.95, 8.51, 27.15], [10.22, 5.01, 0.0], [12.49, 8.51, 1.12], [10.22, 7.23, 1.34], [10.22, 7.23, 26.92], [12.49, 8.51, 27.15], [3.41, 1.68, 2.21], [1.14, 0.54, 2.76], [3.41, 3.94, 3.55], [1.14, 2.81, 4.09], [3.41, 1.69, 4.75], [1.14, 0.55, 5.42], [3.4, 3.95, 6.1], [1.14, 2.82, 6.7], [3.41, 1.69, 7.4], [1.14, 0.57, 8.03], [3.41, 3.97, 8.7], [1.13, 2.8, 9.3], [3.39, 1.71, 10.02], [1.14, 0.58, 10.69], [3.42, 3.98, 11.34], [1.13, 2.89, 11.88], [3.45, 1.74, 12.72], [1.13, 0.18, 13.56], [3.38, 3.99, 14.11], [1.14, 2.45, 14.16], [3.46, 1.74, 15.5], [1.13, 2.96, 16.41], [3.42, 3.99, 16.92], [1.13, 0.56, 17.68], [3.38, 1.7, 18.22], [1.13, 2.82, 18.97], [3.41, 3.97, 19.57], [1.14, 0.57, 20.26], [3.4, 1.68, 20.86], [1.14, 2.82, 21.57], [3.41, 3.95, 22.17], [1.14, 0.55, 22.85], [3.41, 1.68, 23.51], [1.14, 2.81, 24.18], [3.41, 3.94, 24.71], [1.14, 0.54, 25.51], [3.41, 1.68, 26.06], [7.95, 1.68, 2.21], [5.68, 0.54, 2.76], [7.95, 3.94, 3.55], [5.68, 2.81, 4.09], [7.95, 1.69, 4.75], [5.68, 0.55, 5.41], [7.95, 3.95, 6.1], [5.68, 2.83, 6.71], [7.95, 1.69, 7.4], [5.68, 0.57, 8.02], [7.94, 3.97, 8.7], [5.68, 2.83, 9.36], [7.96, 1.71, 10.02], [5.68, 0.56, 10.55], [7.94, 3.98, 11.34], [5.68, 2.85, 11.89], [7.9, 1.74, 12.72], [5.68, 0.51, 12.98], [7.98, 3.99, 14.11], [5.68, 0.51, 15.25], [7.89, 1.74, 15.5], [5.68, 2.82, 16.36], [7.93, 3.98, 16.92], [5.68, 0.56, 17.69], [7.98, 1.7, 18.22], [5.68, 2.82, 18.9], [7.94, 3.97, 19.57], [5.68, 0.57, 20.24], [7.95, 1.68, 20.86], [5.68, 2.82, 21.56], [7.94, 3.95, 22.17], [5.68, 0.55, 22.85], [7.95, 1.68, 23.51], [5.68, 2.81, 24.17], [7.95, 3.94, 24.71], [5.68, 0.54, 25.51], [7.95, 1.68, 26.06], [7.95, 6.19, 2.21], [5.68, 5.06, 2.76], [7.95, 8.46, 3.55], [5.68, 7.32, 4.09], [7.95, 6.2, 4.75], [5.68, 5.06, 5.42], [7.95, 8.46, 6.1], [5.68, 7.34, 6.71], [7.95, 6.21, 7.4], [5.68, 5.08, 8.02], [7.94, 8.49, 8.71], [5.68, 7.36, 9.37], [7.95, 6.22, 10.02], [5.68, 5.1, 10.57], [7.94, 8.49, 11.37], [5.68, 7.34, 11.92], [7.96, 6.3, 12.76], [5.68, 5.04, 13.02], [8.12, 8.5, 14.06], [5.68, 5.05, 15.28], [7.94, 6.32, 15.46], [5.68, 7.27, 16.4], [7.95, 8.46, 16.87], [5.68, 5.07, 17.7], [7.95, 6.21, 18.25], [5.68, 7.34, 18.9], [7.94, 8.48, 19.56], [5.68, 5.08, 20.25], [7.95, 6.2, 20.86], [5.68, 7.34, 21.56], [7.95, 8.46, 22.16], [5.68, 5.06, 22.85], [7.95, 6.2, 23.51], [5.68, 7.32, 24.17], [7.95, 8.46, 24.71], [5.68, 5.06, 25.51], [7.95, 6.19, 26.06], [12.49, 6.19, 2.21], [10.22, 5.06, 2.76], [12.49, 8.46, 3.55], [10.22, 7.32, 4.09], [12.49, 6.2, 4.75], [10.22, 5.06, 5.41], [12.49, 8.46, 6.1], [10.22, 7.34, 6.71], [12.49, 6.21, 7.4], [10.22, 5.08, 8.02], [12.5, 8.49, 8.71], [10.22, 7.34, 9.35], [12.49, 6.22, 10.02], [10.22, 5.1, 10.55], [12.5, 8.49, 11.37], [10.22, 7.34, 11.89], [12.48, 6.3, 12.76], [10.22, 5.08, 13.0], [12.32, 8.5, 14.06], [10.22, 5.1, 15.26], [12.49, 6.32, 15.46], [10.22, 7.35, 16.35], [12.48, 8.46, 16.87], [10.22, 5.11, 17.71], [12.49, 6.21, 18.25], [10.22, 7.34, 18.91], [12.49, 8.48, 19.56], [10.22, 5.08, 20.26], [12.49, 6.2, 20.86], [10.22, 7.34, 21.56], [12.49, 8.46, 22.16], [10.22, 5.06, 22.85], [12.49, 6.2, 23.51], [10.22, 7.32, 24.17], [12.49, 8.46, 24.71], [10.22, 5.06, 25.51], [12.49, 6.19, 26.06], [1.13, 0.33, 15.81]]}, "notes_on_the_results": {"doubts": ["For F as an interstitial, at the boundary: its lowest form also has Si of the clean cell over 0.7 Å from any site, as when the guest pushes an atom aside or takes its place."]}, "run_times": ["search for forms and paths on the learned potential PET-MAD, 2 runs (169 atoms): 23 to 2,045 s each on 16 vCPUs (AMD EPYC, Intel Xeon 6975P-C).", "r²SCAN relaxations of forms, paths and saddles in the DFT code, 33 runs (82 to 169 atoms): 153 to 9,574 s each on 8 vCPUs (AMD EPYC, AMD EPYC 9755, Intel Xeon).", "search for forms and paths on the learned potential PET-MAD, 19 runs (82 to 169 atoms): 1 to 1,045 s each on 8 vCPUs (AMD EPYC, AMD EPYC 9755, Intel Xeon).", "r²SCAN relaxations of forms, paths and saddles in the DFT code, 11 runs (169 atoms): 14 to 40 s each on one H100.", "force constants on the learned potential PET-MAD, from which DFT's optimiser starts, 9 runs (169 atoms): 48 to 75 s each on 8 vCPUs (AMD EPYC 9755).", "r²SCAN single point, with a search for lower electronic states, in the DFT code, 18 runs (168 to 433 atoms): 48 to 119 s each on one H100.", "PBEsol stresses of the perfect crystal, for its lattice, in the DFT code (3 atoms): 22 s on 16 vCPUs (AMD EPYC).", "PBEsol single point, with a search for lower electronic states, in the DFT code, 7 runs (169 to 433 atoms): 27 to 50 s each on one H100.", "RPBE stresses of the perfect crystal, for its lattice, in the DFT code (3 atoms): 25 s on 16 vCPUs (AMD EPYC).", "RPBE single point, with a search for lower electronic states, in the DFT code, 7 runs (169 to 433 atoms): 29 to 44 s each on one H100.", "r²SCAN single point, with a search for lower electronic states, in the DFT code, in which at least one calculation stopped for want of memory: 166 s on 16 vCPUs (Intel Xeon).", "PBEsol single point, with a search for lower electronic states, in the DFT code (168 atoms): 617 s on 16 vCPUs (Intel Xeon).", "RPBE single point, with a search for lower electronic states, in the DFT code (168 atoms): 388 s on 16 vCPUs (Intel Xeon).", "r²SCAN single point, with a search for lower electronic states, in the DFT code, 5 runs (81 to 82 atoms): 285 to 646 s each on 8 vCPUs (AMD EPYC, AMD EPYC 9755).", "PBEsol single point, with a search for lower electronic states, in the DFT code, 5 runs (81 to 82 atoms): 159 to 242 s each on 8 vCPUs (AMD EPYC, AMD EPYC 9755, Intel Xeon).", "RPBE single point, with a search for lower electronic states, in the DFT code, 5 runs (81 to 82 atoms): 163 to 196 s each on 8 vCPUs (AMD EPYC, AMD EPYC 9755, Intel Xeon).", "r²SCAN relaxation (82 atoms): 92 s on 8 vCPUs (AMD EPYC).", "r²SCAN relaxation, 2 runs (433 atoms): 23 to 29 s each on one H100."]}